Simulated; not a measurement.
{"material": "P4/nmm ZrSiSe(001) on Aea2 Si₂CN₄(100)", "family": "metals on semiconductors and insulators", "design": {"substrate": "Si2CN4", "film": "ZrSiSe", "fit": 1}, "method": "One abrupt interface between two stoichiometric slabs in vacuum, at 0 K, with the film strained to the substrate. Indices are on the axes of each space group's standard setting. Each crystal was relaxed beforehand in r²SCAN+rVV10 in VASP. The learned potential PET-MAD ranked its faces and endings, and with D3 chose the arrangement, and but for magnetic metals and some other magnets set the film's thinning and inner displacements and each slab's far face, which DFT holds as they are. r²SCAN+rVV10 in our DFT code (PAW, 480 eV, dipole correction) relaxed up to 6 Å on each side of the interface, and the same atoms of each slab alone, for up to three pairs of endings. The values are those of the pair with the highest work of separation less the cost of its two cuts, which is the potential's less what the bare slabs gain in DFT. Band edges are those of the unstrained bulk crystals in HSE06, plus any spin–orbit shift from r²SCAN in VASP, lined up by the atoms' potentials in each slab's middle, and followed to the interface along any field there.", "check_against_measurements": {"summary": "The barriers were compared with published measurements on 249 pairs, whatever face was measured and with a pair's two barriers related by its measured gap, and were 0.45 eV off for electrons and 0.53 for holes (root mean square), with the largest misses on wide gaps. Their differences between two substrates under one metal beat predicting none, though for electrons only narrowly without the gaps of over 5 eV, but those between two metals on one substrate didn't: they were 0.44 eV off against 0.38, though 70% of those measured at 0.2 eV or more had the right sign. The works were compared with those of 62 pairs, mostly from liquid drops on ceramics or glass and then raised by 28% (the median by which the solid metals' calculated surface energies exceed their liquids' measured surface tensions), and were 0.76 J/m² too high on average, most of all on nitrides, SiC and diamond, and their differences were worse than predicting none (1.04 against 0.54 J/m²). The dipole is unchecked. Where two metals' barriers were calculated to differ by 0.65 eV or more, the measured difference was typically a third of that, so a ranking of metals is the calculation's, and may not hold in real contacts. The 25 electron barriers that were calculated at 0.6 eV or less, with 1.5 eV or more for holes, were 0.5 eV too low on average. About a fifth of the library was added after this comparison: most of its magnets, ordered alloys and semimetals, every crystal of over 24 atoms, and those with Pr, Nd or a noble gas. Eleven electron barriers with those metals, seven of them Cr's, were then 0.77 eV off, or 0.43 without Cr on BN, which was 2.2 eV too low. Three more were stopped unfinished.", "properties": {"electron barrier": {"bar": "missed, with an error in a change of substrate of 0.63 eV, against a bar of 0.40 and 1.31 for predicting no change", "least_change_taken_as_resolved": "0.65 eV"}, "hole barrier": {"bar": "missed, with an error in a change of substrate of 0.80 eV, against a bar of 0.40 and 1.71 for predicting no change", "least_change_taken_as_resolved": "0.8 eV"}}, "failed": {"a barrier's change between two metals on one substrate": "an error of 0.44 eV, against a bar of 0.40 and 0.38 for predicting no change", "work of separation": "an error in a change of 1.04 J/m², against a bar of 0.45 and 0.54 for predicting no change"}}, "known_limit": "Against measurements of liquid metals on crystals with a gap, this method's works of separation did worse than predicting no change. They are those of ideal, clean faces, and can be many times the measured ones, above all on diamond, SiC and nitrides. Our DFT code often warns that a k-mesh, which is shifted off Γ, lacks the crystal's symmetry. For 107 bulk crystals with that warning, the HSE06 gaps were within 0.1 eV of VASP's. Its effect on the slabs is untested.", "warnings": ["Nothing tests how far the two crystals would react in time, or whether this interface could be grown. Other faces, endings or oxygen contents can give very different values."], "caution": "Some of these results are doubtful; see the notes after them.", "substrate": {"formula": "Si2CN4", "space_group": "Aea2", "lattice_lengths_A": [5.447, 13.937, 4.835], "face": "(100)", "cells_in_the_ending": 1, "outer_planes_before_relaxing": "SiN, CN₂ at 0.7 Å, SiN at 1.3 Å, SiN at 2.8 Å", "on_the_relaxed_bare_face": "each element's outermost atom lies at a depth of 0.0 Å for N, 0.4 Å for C and 0.5 Å for Si", "hse06_gap_eV": 5.77, "r2scan_rvv10_gap_without_spin_orbit_coupling_eV": 4.9, "spin_orbit_coupling_included": false, "bare_ionisation_energy_eV": 7.69, "bare_electron_affinity_eV": 1.92}, "film": {"formula": "ZrSiSe", "space_group": "P4/nmm", "lattice_lengths_A": [3.61, 3.61, 8.538], "face": "(001)", "cells_in_the_ending": 1, "outer_planes_before_relaxing": "Se, Zr at 1.0 Å", "on_the_relaxed_bare_face": "each element's outermost atom lies at a depth of 0.0 Å for Se, 1.2 Å for Zr and 3.3 Å for Si", "note": "The lattice lengths are the unstrained crystal's, and the bare levels the strained film's.", "bare_work_function_eV": 4.95}, "fit": "8 cells of ZrSiSe(001) on 3 of Si₂CN₄(100), with [1-10] along [01-3], in 101.1 Å² and 243 atoms; the film is strained by +0.5% and −3.5% in the plane and +2.2% along its normal", "values": {"electron_barrier_eV": 2.98, "hole_barrier_eV": 2.79, "work_of_separation_J_per_m2": 0.25, "shortest_distance_across_A": 3.26, "interface_dipole_eV": 0.05}, "standard_errors": {}, "definitions": {"electron_barrier_eV": "The substrate's conduction edge less the Fermi level.", "hole_barrier_eV": "The Fermi level less the substrate's valence edge.", "work_of_separation_J_per_m2": "The energy to part the interface into two relaxed slabs, with the film still strained.", "shortest_distance_across_A": "The shortest distance between an atom of the substrate and one of the film.", "interface_dipole_eV": "How far joining raises the film's levels against the substrate's, from where a common vacuum level puts them."}, "search": ["the learned potential PET-MAD, with D3's dispersion, relaxed 32 placings, and has a work of separation of 0.34 J/m² for this one", "Si₂CN₄ ends, before relaxing and in one cell of its face, in SiN, CN₂ at 0.7 Å, SiN at 1.3 Å, SiN at 2.8 Å", "ZrSiSe ends, before relaxing and in one cell of its face, in Se, Zr at 1.0 Å"], "other_endings": [], "bonding": "shortest distance across 3.26 Å (Se–N, the film's atom first); contacts within 1.17 times their covalent radii and 0.7 Å of both atoms' shortest: none", "structure": {"cell_A": [[7.253, 6.968, 0.0], [-7.253, 6.968, 0.0], [0.0, 0.0, 50.4]], "symbols": "N Si N C N Si N N Si N C N Si N N Si N C N Si N N Si N C N Si N N Si N C N Si N N Si N C N Si N N Si N C N Si N N Si N C N Si N N Si N C N Si N N Si N C N Si N N Si N C N Si N N Si N C N Si N N Si N C N Si N N Si N C N Si N N Si N C N Si N N Si N C N Si N N Si N C N Si N N Si N C N Si N N Si N C N Si N N Si N C N Si N N Si N C N Si N Se Zr Si Si Zr Se Se Zr Si Si Zr Se Se Zr Si Si Zr Se Se Zr Si Si Zr Se Se Zr Si Si Zr Se Se Zr Si Si Zr Se Se Zr Si Si Zr Se Se Zr Si Si Zr Se Se Zr Si Si Zr Se Se Zr Si Si Zr Se Se Zr Si Si Zr Se Se Zr Si Si Zr Se Se Zr Si Si Zr Se Se Zr Si Si Zr Se Se Zr Si Si Zr Se Se Zr Si Si Zr Se", "substrate_atoms": 147, "positions_from_the_learned_potential_A": [[1.68, 9.65, 7.46], [0.19, 9.3, 7.95], [-0.53, 7.8, 7.88], [-0.29, 6.6, 7.91], [-4.99, 5.42, 7.94], [2.4, 10.76, 8.47], [-0.75, 10.46, 8.75], [1.68, 10.71, 10.09], [0.0, 11.07, 10.21], [-0.27, 12.73, 10.39], [2.2, 6.93, 10.69], [2.19, 8.1, 10.98], [2.42, 9.76, 11.32], [-0.75, 10.16, 11.48], [1.68, 10.14, 12.83], [0.01, 9.78, 12.98], [-0.27, 8.16, 13.37], [-0.24, 6.97, 13.51], [-5.11, 5.77, 13.65], [2.42, 11.12, 14.03], [-0.74, 10.77, 14.19], [1.68, 10.77, 15.55], [0.01, 11.12, 15.7], [-0.27, 12.74, 16.09], [2.18, 6.97, 16.23], [2.14, 8.16, 16.37], [2.42, 9.78, 16.76], [-0.74, 10.14, 16.91], [1.68, 10.14, 18.27], [0.01, 9.78, 18.43], [-0.27, 8.16, 18.81], [-0.24, 6.97, 18.95], [-5.11, 5.77, 19.09], [2.42, 11.12, 19.48], [-0.74, 10.77, 19.63], [1.67, 10.75, 20.99], [0.01, 11.16, 21.13], [-0.21, 12.82, 21.48], [2.2, 7.01, 21.79], [2.13, 8.17, 22.13], [2.42, 9.84, 22.26], [-0.74, 10.23, 22.38], [1.67, 10.48, 23.73], [-0.03, 10.22, 23.99], [-0.2, 8.59, 24.56], [-0.29, 7.41, 24.4], [-5.36, 6.21, 24.5], [-4.63, 4.72, 24.45], [-0.75, 11.36, 24.96], [-3.15, 9.65, 7.46], [-4.64, 9.3, 7.95], [-5.37, 7.8, 7.88], [-5.12, 6.6, 7.91], [4.68, 5.42, 7.94], [-2.44, 10.76, 8.47], [1.66, 3.5, 8.75], [-3.16, 10.71, 10.09], [2.42, 4.1, 10.21], [2.15, 5.76, 10.39], [-2.63, 6.93, 10.69], [-2.65, 8.1, 10.98], [-2.41, 9.76, 11.32], [1.67, 3.19, 11.48], [-3.15, 10.14, 12.83], [2.42, 2.82, 12.98], [-5.11, 8.16, 13.37], [-5.08, 6.97, 13.51], [4.56, 5.77, 13.65], [-2.41, 11.12, 14.03], [1.68, 3.8, 14.19], [-3.15, 10.77, 15.55], [2.42, 4.15, 15.7], [2.14, 5.77, 16.09], [-2.66, 6.97, 16.23], [-2.69, 8.16, 16.37], [-2.41, 9.78, 16.76], [1.68, 3.17, 16.91], [-3.15, 10.14, 18.27], [2.42, 2.82, 18.43], [-5.11, 8.16, 18.81], [-5.08, 6.97, 18.95], [4.56, 5.77, 19.09], [-2.41, 11.12, 19.48], [1.68, 3.8, 19.63], [-3.16, 10.75, 20.99], [2.43, 4.19, 21.14], [2.19, 5.85, 21.48], [-2.63, 7.01, 21.78], [-2.67, 8.17, 22.09], [-2.42, 9.84, 22.25], [1.68, 3.25, 22.38], [-3.17, 10.45, 23.71], [2.4, 3.24, 24.0], [-5.05, 8.6, 24.6], [-5.15, 7.41, 24.53], [4.36, 6.22, 24.25], [-2.23, 11.68, 24.42], [1.7, 4.41, 24.97], [-0.73, 2.68, 7.46], [-2.22, 2.33, 7.95], [4.3, 7.8, 7.88], [4.55, 6.6, 7.91], [-0.15, 5.42, 7.94], [-0.02, 3.79, 8.47], [-3.17, 3.5, 8.75], [-0.74, 3.74, 10.09], [-2.42, 4.1, 10.21], [-2.69, 5.76, 10.39], [7.04, 6.93, 10.69], [-0.23, 1.13, 10.98], [0.0, 2.79, 11.32], [-3.16, 3.19, 11.48], [-0.74, 3.17, 12.83], [-2.41, 2.82, 12.98], [4.56, 8.16, 13.37], [4.59, 6.97, 13.51], [-0.27, 5.77, 13.65], [0.01, 4.15, 14.03], [-3.15, 3.8, 14.19], [-0.74, 3.8, 15.55], [-2.41, 4.15, 15.7], [-2.69, 5.77, 16.09], [7.01, 6.97, 16.23], [-0.27, 1.2, 16.37], [0.01, 2.82, 16.76], [-3.15, 3.17, 16.91], [-0.74, 3.17, 18.27], [-2.41, 2.82, 18.43], [4.56, 8.16, 18.81], [4.59, 6.97, 18.95], [-0.27, 5.77, 19.09], [0.01, 4.15, 19.48], [-3.15, 3.8, 19.63], [-0.74, 3.78, 20.99], [-2.41, 4.18, 21.14], [-2.65, 5.84, 21.49], [7.05, 7.01, 21.77], [-0.26, 1.21, 22.1], [0.01, 2.87, 22.25], [-3.15, 3.22, 22.37], [-0.73, 3.49, 23.72], [-2.42, 3.24, 23.97], [4.66, 8.59, 24.59], [4.56, 7.42, 24.41], [-0.48, 6.21, 24.26], [0.21, 4.71, 24.44], [-3.11, 4.43, 24.9], [1.92, 11.52, 42.94], [-3.52, 6.3, 41.78], [-5.34, 6.3, 39.64], [-3.53, 4.56, 39.62], [1.91, 11.53, 37.47], [-3.53, 6.3, 36.4], [1.91, 11.53, 34.15], [-3.53, 6.3, 33.08], [-5.34, 6.31, 30.94], [-3.53, 4.56, 30.92], [1.91, 11.54, 28.79], [-3.53, 6.31, 27.63], [-1.71, 8.04, 42.94], [0.1, 9.78, 41.78], [-1.71, 9.78, 39.64], [0.1, 8.04, 39.62], [-1.71, 8.05, 37.47], [0.1, 9.79, 36.4], [-1.71, 8.04, 34.15], [0.1, 9.79, 33.08], [-1.71, 9.79, 30.93], [0.1, 8.04, 30.92], [-1.71, 8.05, 28.77], [0.13, 9.78, 27.67], [1.92, 8.04, 42.94], [3.73, 9.78, 41.78], [1.91, 9.78, 39.64], [3.73, 8.04, 39.62], [1.91, 8.05, 37.47], [3.73, 9.79, 36.4], [1.91, 8.04, 34.15], [3.73, 9.79, 33.08], [1.91, 9.79, 30.94], [3.72, 8.04, 30.92], [1.92, 8.04, 28.78], [3.71, 9.78, 27.68], [5.54, 8.04, 42.94], [0.1, 2.81, 41.78], [-1.71, 2.82, 39.64], [0.1, 1.07, 39.62], [5.54, 8.05, 37.47], [0.1, 2.82, 36.4], [5.54, 8.04, 34.15], [0.1, 2.82, 33.08], [-1.72, 2.82, 30.94], [0.1, 1.08, 30.91], [5.54, 8.04, 28.78], [0.07, 2.81, 27.61], [-1.71, 4.56, 42.94], [0.1, 6.3, 41.78], [-1.71, 6.3, 39.64], [0.1, 4.56, 39.62], [-1.71, 4.56, 37.47], [0.1, 6.3, 36.4], [-1.71, 4.56, 34.15], [0.1, 6.3, 33.08], [-1.71, 6.3, 30.93], [0.1, 4.56, 30.91], [-1.72, 4.56, 28.77], [0.09, 6.3, 27.64], [1.92, 4.56, 42.94], [3.73, 6.3, 41.78], [1.91, 6.3, 39.64], [3.73, 4.56, 39.62], [1.91, 4.56, 37.47], [3.73, 6.3, 36.4], [1.91, 4.56, 34.15], [3.73, 6.3, 33.08], [1.91, 6.29, 30.93], [3.73, 4.56, 30.91], [1.91, 4.55, 28.74], [3.73, 6.3, 27.63], [-1.71, 11.52, 42.94], [0.1, 13.27, 41.78], [5.54, 6.3, 39.64], [0.1, 11.53, 39.62], [-1.71, 11.53, 37.47], [0.1, 13.27, 36.4], [-1.71, 11.53, 34.15], [0.1, 13.27, 33.08], [5.54, 6.3, 30.93], [0.1, 11.53, 30.92], [-1.7, 11.53, 28.76], [0.11, 13.28, 27.62], [-5.34, 8.04, 42.94], [-3.52, 9.78, 41.78], [1.91, 2.82, 39.64], [-3.53, 8.04, 39.62], [-5.34, 8.05, 37.47], [-3.53, 9.79, 36.4], [-5.34, 8.04, 34.15], [-3.53, 9.79, 33.08], [1.91, 2.82, 30.92], [-3.53, 8.05, 30.91], [-5.34, 8.05, 28.76], [-3.5, 9.79, 27.6]], "relaxed_positions_A": [[1.68, 9.65, 7.46], [0.19, 9.3, 7.95], [-0.53, 7.8, 7.88], [-0.29, 6.6, 7.91], [-4.99, 5.42, 7.94], [2.4, 10.76, 8.47], [-0.75, 10.46, 8.75], [1.68, 10.71, 10.09], [0.0, 11.07, 10.21], [-0.27, 12.73, 10.39], [2.2, 6.93, 10.69], [2.19, 8.1, 10.98], [2.42, 9.76, 11.32], [-0.75, 10.16, 11.48], [1.68, 10.14, 12.83], [0.01, 9.78, 12.98], [-0.27, 8.16, 13.37], [-0.24, 6.97, 13.51], [-5.11, 5.77, 13.65], [2.42, 11.12, 14.03], [-0.74, 10.77, 14.19], [1.68, 10.77, 15.55], [0.01, 11.12, 15.7], [-0.27, 12.74, 16.09], [2.18, 6.97, 16.23], [2.14, 8.16, 16.37], [2.42, 9.78, 16.76], [-0.74, 10.14, 16.91], [1.68, 10.14, 18.27], [0.01, 9.78, 18.43], [-0.27, 8.16, 18.81], [-0.24, 6.97, 18.95], [-5.11, 5.77, 19.09], [2.42, 11.12, 19.48], [-0.74, 10.77, 19.63], [1.67, 10.74, 20.99], [0.01, 11.16, 21.14], [-0.21, 12.82, 21.47], [2.18, 7.01, 21.8], [2.12, 8.17, 22.14], [2.42, 9.84, 22.26], [-0.74, 10.22, 22.37], [1.67, 10.49, 23.71], [-0.03, 10.22, 23.98], [-0.21, 8.6, 24.55], [-0.31, 7.42, 24.43], [-5.37, 6.22, 24.49], [-4.64, 4.73, 24.46], [-0.75, 11.36, 24.95], [-3.15, 9.65, 7.46], [-4.64, 9.3, 7.95], [-5.37, 7.8, 7.88], [-5.12, 6.6, 7.91], [4.68, 5.42, 7.94], [-2.44, 10.76, 8.47], [1.66, 3.5, 8.75], [-3.16, 10.71, 10.09], [2.42, 4.1, 10.21], [2.15, 5.76, 10.39], [-2.63, 6.93, 10.69], [-2.65, 8.1, 10.98], [-2.41, 9.76, 11.32], [1.67, 3.19, 11.48], [-3.15, 10.14, 12.83], [2.42, 2.82, 12.98], [-5.11, 8.16, 13.37], [-5.08, 6.97, 13.51], [4.56, 5.77, 13.65], [-2.41, 11.12, 14.03], [1.68, 3.8, 14.19], [-3.15, 10.77, 15.55], [2.42, 4.15, 15.7], [2.14, 5.77, 16.09], [-2.66, 6.97, 16.23], [-2.69, 8.16, 16.37], [-2.41, 9.78, 16.76], [1.68, 3.17, 16.91], [-3.15, 10.14, 18.27], [2.42, 2.82, 18.43], [-5.11, 8.16, 18.81], [-5.08, 6.97, 18.95], [4.56, 5.77, 19.09], [-2.41, 11.12, 19.48], [1.68, 3.8, 19.63], [-3.16, 10.75, 20.98], [2.42, 4.19, 21.14], [2.19, 5.85, 21.47], [-2.65, 7.01, 21.79], [-2.7, 8.17, 22.12], [-2.42, 9.84, 22.26], [1.68, 3.24, 22.38], [-3.17, 10.47, 23.7], [2.39, 3.24, 23.99], [-5.06, 8.61, 24.6], [-5.17, 7.42, 24.54], [4.35, 6.23, 24.31], [-2.25, 11.68, 24.46], [1.7, 4.41, 24.96], [-0.73, 2.68, 7.46], [-2.22, 2.33, 7.95], [4.3, 7.8, 7.88], [4.55, 6.6, 7.91], [-0.15, 5.42, 7.94], [-0.02, 3.79, 8.47], [-3.17, 3.5, 8.75], [-0.74, 3.74, 10.09], [-2.42, 4.1, 10.21], [-2.69, 5.76, 10.39], [7.04, 6.93, 10.69], [-0.23, 1.13, 10.98], [0.0, 2.79, 11.32], [-3.16, 3.19, 11.48], [-0.74, 3.17, 12.83], [-2.41, 2.82, 12.98], [4.56, 8.16, 13.37], [4.59, 6.97, 13.51], [-0.27, 5.77, 13.65], [0.01, 4.15, 14.03], [-3.15, 3.8, 14.19], [-0.74, 3.8, 15.55], [-2.41, 4.15, 15.7], [-2.69, 5.77, 16.09], [7.01, 6.97, 16.23], [-0.27, 1.2, 16.37], [0.01, 2.82, 16.76], [-3.15, 3.17, 16.91], [-0.74, 3.17, 18.27], [-2.41, 2.82, 18.43], [4.56, 8.16, 18.81], [4.59, 6.97, 18.95], [-0.27, 5.77, 19.09], [0.01, 4.15, 19.48], [-3.15, 3.8, 19.63], [-0.74, 3.78, 20.99], [-2.41, 4.18, 21.14], [-2.65, 5.84, 21.48], [7.03, 7.01, 21.78], [-0.28, 1.21, 22.12], [0.01, 2.87, 22.26], [-3.15, 3.22, 22.36], [-0.74, 3.51, 23.71], [-2.43, 3.24, 23.97], [4.64, 8.61, 24.59], [4.54, 7.43, 24.45], [-0.49, 6.22, 24.3], [0.2, 4.72, 24.47], [-3.12, 4.42, 24.91], [1.92, 11.54, 43.03], [-3.52, 6.31, 41.87], [-5.34, 6.31, 39.73], [-3.53, 4.57, 39.71], [1.91, 11.54, 37.56], [-3.53, 6.32, 36.49], [1.91, 11.54, 34.24], [-3.53, 6.32, 33.17], [-5.34, 6.32, 31.0], [-3.53, 4.57, 30.99], [1.91, 11.55, 28.85], [-3.53, 6.33, 27.67], [-1.71, 8.05, 43.03], [0.1, 9.8, 41.87], [-1.71, 9.8, 39.73], [0.1, 8.06, 39.71], [-1.71, 8.06, 37.56], [0.1, 9.8, 36.49], [-1.71, 8.06, 34.24], [0.1, 9.8, 33.17], [-1.71, 9.8, 31.0], [0.1, 8.06, 30.99], [-1.71, 8.06, 28.83], [0.13, 9.79, 27.7], [1.92, 8.05, 43.03], [3.73, 9.8, 41.87], [1.91, 9.8, 39.73], [3.73, 8.06, 39.71], [1.91, 8.06, 37.56], [3.73, 9.8, 36.49], [1.91, 8.06, 34.24], [3.73, 9.8, 33.17], [1.91, 9.8, 31.01], [3.73, 8.05, 30.99], [1.92, 8.05, 28.85], [3.71, 9.79, 27.71], [5.54, 8.05, 43.03], [0.1, 2.83, 41.87], [-1.71, 2.83, 39.73], [0.1, 1.09, 39.71], [5.54, 8.06, 37.56], [0.1, 2.83, 36.49], [5.54, 8.06, 34.24], [0.1, 2.83, 33.17], [-1.71, 2.83, 31.01], [0.1, 1.09, 30.99], [5.54, 8.06, 28.84], [0.07, 2.83, 27.65], [-1.71, 4.57, 43.03], [0.1, 6.31, 41.87], [-1.71, 6.31, 39.73], [0.1, 4.57, 39.71], [-1.71, 4.57, 37.56], [0.1, 6.32, 36.49], [-1.71, 4.57, 34.24], [0.1, 6.32, 33.17], [-1.71, 6.32, 31.0], [0.1, 4.57, 30.98], [-1.72, 4.57, 28.83], [0.09, 6.32, 27.68], [1.92, 4.57, 43.03], [3.73, 6.31, 41.87], [1.91, 6.31, 39.73], [3.73, 4.57, 39.71], [1.91, 4.57, 37.56], [3.73, 6.32, 36.49], [1.91, 4.57, 34.24], [3.73, 6.32, 33.17], [1.91, 6.31, 31.0], [3.73, 4.57, 30.98], [1.91, 4.57, 28.81], [3.73, 6.31, 27.68], [-1.71, 11.54, 43.03], [0.1, 13.28, 41.87], [5.54, 6.31, 39.73], [0.1, 11.54, 39.71], [-1.71, 11.54, 37.56], [0.1, 13.29, 36.49], [-1.71, 11.54, 34.24], [0.1, 13.28, 33.17], [5.54, 6.31, 31.0], [0.1, 11.54, 30.99], [-1.7, 11.54, 28.82], [0.11, 13.29, 27.67], [-5.34, 8.05, 43.03], [-3.52, 9.8, 41.87], [1.91, 2.83, 39.73], [-3.53, 8.06, 39.71], [-5.34, 8.06, 37.56], [-3.53, 9.8, 36.49], [-5.34, 8.06, 34.24], [-3.53, 9.8, 33.17], [1.91, 2.83, 31.0], [-3.53, 8.06, 30.98], [-5.34, 8.07, 28.82], [-3.5, 9.81, 27.64]], "largest_force_eV_per_A": 0.023}, "notes_on_the_results": {"warnings": ["ZrSiSe has few states at its Fermi level, which its faces, strain or doping can therefore move, and it's calculated without spin–orbit coupling."]}, "run_times": ["structure search with the learned potential PET-MAD and D3 (243 atoms): 1,326 s on 16 vCPUs (AMD EPYC).", "r²SCAN+rVV10 potentials and edges of a bulk crystal in our DFT code (14 atoms): 5 s on 16 vCPUs (AMD EPYC).", "HSE06 band edges of a bulk crystal in our DFT code (14 atoms): 16 s on 16 vCPUs (AMD EPYC).", "r²SCAN+rVV10 relaxation of a slab in our DFT code, 3 runs (96 to 243 atoms): 74 to 463 s each on 16 vCPUs (AMD EPYC).", "r²SCAN+rVV10 single point of a slab in our DFT code (243 atoms): 461 s on 60 vCPUs (Intel Xeon).", "r²SCAN+rVV10 single point of a slab in our DFT code, 2 runs (96 to 147 atoms): 97 to 151 s each on 16 vCPUs (AMD EPYC, Intel Xeon)."]}